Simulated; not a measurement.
{"series": "Selective deposition: WF₆ [tungsten hexafluoride] on a layer of BuSH [butanethiol] on each surface", "what_changes": "the surface", "about": "These values are gathered from the members' own records, and the series may have further members that aren't given here. A pair of members is compared in the methods that have both. The methods disagree on it if two put it in opposite orders, each by more than any stated margin, and it's otherwise too close to tell if one is within that margin. Signs are counted likewise. A percentage is null where the mean size is within the margin. Agreement between methods doesn't show that they're right.", "quantities": [{"quantity": "the whole precursor's adsorption energy on the full layer, in eV", "methods_and_checks": ["Plane-wave PAW DFT on slabs in the DFT code. Learned potentials proposed the structures, r²SCAN+rVV10 converged them, and any other method is a single point on those. Energies have no zero-point terms. Each member has the fastest of its searched reactions, by transition-state theory at 250 °C and 10 Pa, so the sort can change along the series. A product can fall back until its by-product leaves, or until a further step uses it up, which is assumed to take a second. An H atom that splits off an arriving molecule on a metal is assumed not to return. The layer is one packing in a small periodic cell, on an ideal slab, and a missing molecule repeats in every cell. A real layer has a range of gaps, and boundaries and dirt, and can spread aside to make room. A co-reactant can also change it, as by hydrolysing a silane's remaining ligands. So these numbers don't say whether a real film grows. No barrier in a layer has been checked against a measurement. Forty cases on layers were searched again, from another seed and with twice the effort. In r²SCAN+rVV10, 76 bound states moved by 0.06 eV on average (5% of the binding), and three were lower by 0.2 to 0.9 eV. 126 reactions' tops moved by 0.15 eV (13% of their mean distance from the gas's level): 12 were lower by 0.2 to 1.3 eV, and 14 higher by 0.2 to 1.0. So the fastest rate at 250 °C moved over a hundredfold on 17 of 75 faces. Both searches share their potentials and their rules for sites, and can miss the same path. These are calculated steps on ideal slabs, and no forecast of whether or where a film grows, even where the methods agree. A rule that we built on such steps called 22 of 50 published cases of selective deposition rightly (44%), where always saying “no selectivity” gets 25."], "members": [{"member": "bare TiN(100)", "r²SCAN+rVV10": -0.48, "rev-vdW-DF2": -0.41, "optB88-vdW": -0.56}]}, {"quantity": "the energy of the fastest reaction's top on the full layer, from the reactants, in eV", "methods_and_checks": ["Plane-wave PAW DFT on slabs in the DFT code. Learned potentials proposed the structures, r²SCAN+rVV10 converged them, and any other method is a single point on those. Energies have no zero-point terms. Each member has the fastest of its searched reactions, by transition-state theory at 250 °C and 10 Pa, so the sort can change along the series. A product can fall back until its by-product leaves, or until a further step uses it up, which is assumed to take a second. An H atom that splits off an arriving molecule on a metal is assumed not to return. The layer is one packing in a small periodic cell, on an ideal slab, and a missing molecule repeats in every cell. A real layer has a range of gaps, and boundaries and dirt, and can spread aside to make room. A co-reactant can also change it, as by hydrolysing a silane's remaining ligands. So these numbers don't say whether a real film grows. No barrier in a layer has been checked against a measurement. Forty cases on layers were searched again, from another seed and with twice the effort. In r²SCAN+rVV10, 76 bound states moved by 0.06 eV on average (5% of the binding), and three were lower by 0.2 to 0.9 eV. 126 reactions' tops moved by 0.15 eV (13% of their mean distance from the gas's level): 12 were lower by 0.2 to 1.3 eV, and 14 higher by 0.2 to 1.0. So the fastest rate at 250 °C moved over a hundredfold on 17 of 75 faces. Both searches share their potentials and their rules for sites, and can miss the same path. These are calculated steps on ideal slabs, and no forecast of whether or where a film grows, even where the methods agree. A rule that we built on such steps called 22 of 50 published cases of selective deposition rightly (44%), where always saying “no selectivity” gets 25."], "members": [{"member": "bare TiN(100)", "note": "WF₆ → WF₅* + F*. Somewhere on its path inhibitors have moved across the face, with no barrier calculated for that. Somewhere on its path other bonds changed too, or an inhibitor was pushed up.", "rev-vdW-DF2": 1.77, "optB88-vdW": 1.41}]}, {"quantity": "the whole precursor's adsorption energy on the layer with one molecule missing, in eV", "methods_and_checks": ["Plane-wave PAW DFT on slabs in the DFT code. Learned potentials proposed the structures, r²SCAN+rVV10 converged them, and any other method is a single point on those. Energies have no zero-point terms. Each member has the fastest of its searched reactions, by transition-state theory at 250 °C and 10 Pa, so the sort can change along the series. A product can fall back until its by-product leaves, or until a further step uses it up, which is assumed to take a second. An H atom that splits off an arriving molecule on a metal is assumed not to return. The layer is one packing in a small periodic cell, on an ideal slab, and a missing molecule repeats in every cell. A real layer has a range of gaps, and boundaries and dirt, and can spread aside to make room. A co-reactant can also change it, as by hydrolysing a silane's remaining ligands. So these numbers don't say whether a real film grows. No barrier in a layer has been checked against a measurement. Forty cases on layers were searched again, from another seed and with twice the effort. In r²SCAN+rVV10, 76 bound states moved by 0.06 eV on average (5% of the binding), and three were lower by 0.2 to 0.9 eV. 126 reactions' tops moved by 0.15 eV (13% of their mean distance from the gas's level): 12 were lower by 0.2 to 1.3 eV, and 14 higher by 0.2 to 1.0. So the fastest rate at 250 °C moved over a hundredfold on 17 of 75 faces. Both searches share their potentials and their rules for sites, and can miss the same path. These are calculated steps on ideal slabs, and no forecast of whether or where a film grows, even where the methods agree. A rule that we built on such steps called 22 of 50 published cases of selective deposition rightly (44%), where always saying “no selectivity” gets 25."], "members": [{"member": "bare TiN(100)", "note": "It binds more strongly beyond a barrier to its entry.", "r²SCAN+rVV10": -0.61, "rev-vdW-DF2": -0.48, "optB88-vdW": -0.68}]}, {"quantity": "the energy of the fastest reaction's top on the layer with one molecule missing, from the reactants, in eV", "methods_and_checks": ["Plane-wave PAW DFT on slabs in the DFT code. Learned potentials proposed the structures, r²SCAN+rVV10 converged them, and any other method is a single point on those. Energies have no zero-point terms. Each member has the fastest of its searched reactions, by transition-state theory at 250 °C and 10 Pa, so the sort can change along the series. A product can fall back until its by-product leaves, or until a further step uses it up, which is assumed to take a second. An H atom that splits off an arriving molecule on a metal is assumed not to return. The layer is one packing in a small periodic cell, on an ideal slab, and a missing molecule repeats in every cell. A real layer has a range of gaps, and boundaries and dirt, and can spread aside to make room. A co-reactant can also change it, as by hydrolysing a silane's remaining ligands. So these numbers don't say whether a real film grows. No barrier in a layer has been checked against a measurement. Forty cases on layers were searched again, from another seed and with twice the effort. In r²SCAN+rVV10, 76 bound states moved by 0.06 eV on average (5% of the binding), and three were lower by 0.2 to 0.9 eV. 126 reactions' tops moved by 0.15 eV (13% of their mean distance from the gas's level): 12 were lower by 0.2 to 1.3 eV, and 14 higher by 0.2 to 1.0. So the fastest rate at 250 °C moved over a hundredfold on 17 of 75 faces. Both searches share their potentials and their rules for sites, and can miss the same path. These are calculated steps on ideal slabs, and no forecast of whether or where a film grows, even where the methods agree. A rule that we built on such steps called 22 of 50 published cases of selective deposition rightly (44%), where always saying “no selectivity” gets 25."], "members": [{"member": "bare TiN(100)", "note": "WF₆ → WF₆*, between the inhibitors. Its top is a constrained structure, and no saddle. Somewhere on its path inhibitors have moved across the face, with no barrier calculated for that.", "r²SCAN+rVV10": -0.49, "rev-vdW-DF2": -0.26, "optB88-vdW": -0.5}]}]}